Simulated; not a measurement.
{"series": "Core-level shifts of S in germanium", "what_changes": "its site, its partner and the charge", "about": "These values are gathered from the members' own records, and the series may have further members that aren't given here. A pair of members is compared in the methods that have both. The methods disagree on it if two put it in opposite orders, each by more than any stated margin, and it's otherwise too close to tell if one is within that margin. Signs are counted likewise. A percentage is null where the mean size is within the margin. Agreement between methods doesn't show that they're right.", "quantities": [{"quantity": "its S 2p shift, against the line of S_Ge(0) in the same crystal, in eV", "methods_and_checks": ["Each is a ΔSCF shift in VASP, with a whole core hole, on r²SCAN's structure in a cell of 216 sites, and is positive for a higher binding energy. A small v is a vacancy. This method missed its lab check: r²SCAN's shifts of hosts' atoms were a mean 56% off those measured for the same bonds at surfaces, at interfaces and in films, mostly too large at charged defects and too small at neutral ones, and its shifts of guests were 89% off. That of Si–H in silicon had the wrong sign, and no metal's line was checked. In our tests on a few gas molecules, the frozen core of this PAW file for S made S 2p shifts about 6% larger than all-electron ΔSCF's in PySCF. With one k-point, atoms that should be alike beside a deep defect in silicon can differ in their places and shifts, and the most shifted of them is the one given. This host's narrow gap probably gives it the same error."], "members": [{"member": "As_Ge–S_Ge(+1)", "note": "The S has 3 Ge at 2.37 to 2.38 Å. With the hole the lowest empty level lies only 0.17 eV in PBEsol above the highest filled one, at this k-point, and the far atoms feel only part of the charge that they do of a hole in the perfect crystal (62% in PBEsol). So some charge may have fallen towards that hole, or another final state may lie close by, and this shift is less sure. With the hole in the reference the lowest empty level lies only 0.03 eV in PBEsol above the highest filled one, at this k-point. So some charge may have fallen towards that hole, or another final state may lie close by, and this shift is less sure.", "r²SCAN": 0.17, "HSE06": 0.19, "PBEsol": 0.12}, {"member": "B_Ge–S_Ge(+1)", "note": "The S has 3 Ge at 2.43 Å and 1 B at 3.10 Å. With the hole the lowest empty level lies only 0.03 eV in PBEsol above the highest filled one, at this k-point, and the far atoms feel only part of the charge that they do of a hole in the perfect crystal (66% in PBEsol). So some charge may have fallen towards that hole, or another final state may lie close by, and this shift is less sure. With the hole in the reference the lowest empty level lies only 0.03 eV in PBEsol above the highest filled one, at this k-point. So some charge may have fallen towards that hole, or another final state may lie close by, and this shift is less sure.", "r²SCAN": 0.58, "HSE06": 0.59, "PBEsol": 0.48}, {"member": "Bi_Ge–S_Ge(+1)", "note": "The S has 3 Ge at 2.40 Å. With the hole the far atoms feel only part of the charge that they do of a hole in the perfect crystal (62% in PBEsol). So some charge may have fallen towards that hole, or another final state may lie close by, and this shift is less sure. With the hole in the reference the lowest empty level lies only 0.03 eV in PBEsol above the highest filled one, at this k-point. So some charge may have fallen towards that hole, or another final state may lie close by, and this shift is less sure.", "r²SCAN": 0.15, "HSE06": 0.18, "PBEsol": 0.11}, {"member": "Bi_Ge–S_Ge(-1)", "note": "The S has 3 Ge at 2.27 to 2.84 Å. With the hole in the reference the lowest empty level lies only 0.03 eV in PBEsol above the highest filled one, at this k-point. So some charge may have fallen towards that hole, or another final state may lie close by, and this shift is less sure.", "HSE06": -1.04, "PBEsol": -0.91}, {"member": "C_Ge–S_Ge(0)", "note": "The S has 3 Ge at 2.40 Å. With the hole the lowest empty level lies only 0.03 eV in PBEsol above the highest filled one, at this k-point, and the far atoms feel only part of the charge that they do of a hole in the perfect crystal (73% in PBEsol). So some charge may have fallen towards that hole, or another final state may lie close by, and this shift is less sure. With the hole in the reference the lowest empty level lies only 0.03 eV in PBEsol above the highest filled one, at this k-point. So some charge may have fallen towards that hole, or another final state may lie close by, and this shift is less sure.", "r²SCAN": 0.25, "HSE06": 0.25, "PBEsol": 0.18}, {"member": "Ga_Ge–S_Ge(+1)", "note": "The S has 3 Ge at 2.48 to 2.49 Å and 1 Ga at 2.60 Å. With the hole the lowest empty level lies only 0.20 eV in r²SCAN above the highest filled one, at this k-point, and the far atoms feel only part of the charge that they do of a hole in the perfect crystal (72% in r²SCAN). So some charge may have fallen towards that hole, or another final state may lie close by, and this shift is less sure.", "r²SCAN": 0.83, "HSE06": 0.86}, {"member": "In_Ge–S_Ge(+1)", "note": "The S has 3 Ge at 2.46 to 2.47 Å and 1 In at 2.68 Å. With the hole the far atoms feel only part of the charge that they do of a hole in the perfect crystal (73% in r²SCAN). So some charge may have fallen towards that hole, or another final state may lie close by, and this shift is less sure.", "r²SCAN": 0.82, "HSE06": 0.86}, {"member": "N_Ge–S_Ge(+1)", "note": "The S has 3 Ge at 2.40 Å. With the hole the lowest empty level lies only 0.19 eV in PBEsol above the highest filled one, at this k-point, and the far atoms feel only part of the charge that they do of a hole in the perfect crystal (62% in PBEsol). So some charge may have fallen towards that hole, or another final state may lie close by, and this shift is less sure. With the hole in the reference the lowest empty level lies only 0.03 eV in PBEsol above the highest filled one, at this k-point. So some charge may have fallen towards that hole, or another final state may lie close by, and this shift is less sure.", "r²SCAN": 0.46, "HSE06": 0.47, "PBEsol": 0.36}, {"member": "P_Ge–S_Ge(+1)", "note": "The S has 3 Ge at 2.37 Å. With the hole the lowest empty level lies only 0.18 eV in PBEsol above the highest filled one, at this k-point, and the far atoms feel only part of the charge that they do of a hole in the perfect crystal (59% in PBEsol). So some charge may have fallen towards that hole, or another final state may lie close by, and this shift is less sure. With the hole in the reference the lowest empty level lies only 0.03 eV in PBEsol above the highest filled one, at this k-point. So some charge may have fallen towards that hole, or another final state may lie close by, and this shift is less sure.", "r²SCAN": 0.25, "HSE06": 0.25, "PBEsol": 0.19}, {"member": "S_Ge–F_i(+1)", "note": "The S has 4 Ge at 2.45 to 3.00 Å. With the hole the lowest empty level lies only 0.13 eV in r²SCAN above the highest filled one, at this k-point. So some charge may have fallen towards that hole, or another final state may lie close by, and this shift is less sure.", "r²SCAN": 0.64, "HSE06": 0.66}, {"member": "S_Ge–F_i(-1)", "note": "The S has 2 Ge at 2.28 Å and 1 F at 2.78 Å. With the hole in the reference the lowest empty level lies only 0.03 eV in PBEsol above the highest filled one, at this k-point. So some charge may have fallen towards that hole, or another final state may lie close by, and this shift is less sure.", "r²SCAN": -1.0}, {"member": "S_Ge–H_i(+1)", "note": "The S has 3 Ge at 2.39 Å. With the hole the lowest empty level lies only 0.16 eV in PBEsol above the highest filled one, at this k-point, and the far atoms feel only part of the charge that they do of a hole in the perfect crystal (66% in PBEsol). So some charge may have fallen towards that hole, or another final state may lie close by, and this shift is less sure. With the hole in the reference the lowest empty level lies only 0.03 eV in PBEsol above the highest filled one, at this k-point. So some charge may have fallen towards that hole, or another final state may lie close by, and this shift is less sure.", "r²SCAN": 0.21, "HSE06": 0.23, "PBEsol": 0.17}, {"member": "S_Ge–O_i(+2)", "note": "The S has 4 Ge at 2.40 to 2.57 Å and 1 O at 2.81 Å. With the hole the lowest empty level lies only 0.11 eV in r²SCAN above the highest filled one, at this k-point, and the far atoms feel only part of the charge that they do of a hole in the perfect crystal (60% in r²SCAN). So some charge may have fallen towards that hole, or another final state may lie close by, and this shift is less sure.", "r²SCAN": 1.05, "HSE06": 1.1}, {"member": "S_Ge–O_i(0)", "note": "The S has 3 Ge at 2.32 to 2.41 Å and 1 O at 2.91 Å. With the hole in the reference the lowest empty level lies only 0.03 eV in PBEsol above the highest filled one, at this k-point. So some charge may have fallen towards that hole, or another final state may lie close by, and this shift is less sure.", "r²SCAN": -0.12, "HSE06": -0.1, "PBEsol": -0.14}, {"member": "S_Ge–S_Ge(+2)", "note": "The S has 3 Ge at 2.38 to 2.39 Å. With the hole the lowest empty level lies only 0.17 eV in PBEsol above the highest filled one, at this k-point, and the far atoms feel only part of the charge that they do of a hole in the perfect crystal (66% in PBEsol). So some charge may have fallen towards that hole, or another final state may lie close by, and this shift is less sure. With the hole in the reference the lowest empty level lies only 0.03 eV in PBEsol above the highest filled one, at this k-point. So some charge may have fallen towards that hole, or another final state may lie close by, and this shift is less sure.", "r²SCAN": 0.54, "HSE06": 0.55, "PBEsol": 0.45}, {"member": "S_Ge–Sb_Ge(+1)", "note": "The S has 3 Ge at 2.39 Å. With the hole the far atoms feel only part of the charge that they do of a hole in the perfect crystal (66% in PBEsol). So some charge may have fallen towards that hole, or another final state may lie close by, and this shift is less sure. With the hole in the reference the lowest empty level lies only 0.03 eV in PBEsol above the highest filled one, at this k-point. So some charge may have fallen towards that hole, or another final state may lie close by, and this shift is less sure.", "r²SCAN": 0.13, "HSE06": 0.15, "PBEsol": 0.09}, {"member": "S_Ge–Sn_Ge(+2)", "note": "The S has 3 Ge at 2.49 to 2.50 Å and 1 Sn at 2.65 Å. With the hole the lowest empty level lies only 0.10 eV in r²SCAN above the highest filled one, at this k-point, and the far atoms feel only part of the charge that they do of a hole in the perfect crystal (62% in r²SCAN and 73% in HSE06). So some charge may have fallen towards that hole, or another final state may lie close by, and this shift is less sure.", "r²SCAN": 1.12, "HSE06": 1.17}, {"member": "S_Ge–v_Ge(-2)", "note": "The S has 3 Ge at 2.41 to 2.42 Å. With the hole the lowest empty level lies only 0.07 eV in r²SCAN above the highest filled one, at this k-point. So some charge may have fallen towards that hole, or another final state may lie close by, and this shift is less sure.", "r²SCAN": 0.03, "HSE06": 0.03}, {"member": "S_Ge–v_Ge(0)", "note": "The S has 3 Ge at 2.42 Å. In the search for starts, another spin was too close to this closed shell to tell which is lower. With the hole the lowest empty level lies only 0.15 eV in PBEsol above the highest filled one, at this k-point. So some charge may have fallen towards that hole, or another final state may lie close by, and this shift is less sure. With the hole in the reference the lowest empty level lies only 0.03 eV in PBEsol above the highest filled one, at this k-point. So some charge may have fallen towards that hole, or another final state may lie close by, and this shift is less sure.", "r²SCAN": 0.33, "HSE06": 0.33, "PBEsol": 0.26}]}]}